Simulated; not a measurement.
{"reaction": "Hf(CH3O)3Cp + Si(NH2)4 → Hf(NHSi(NH2)3)(CH3O)3 + CpH", "site": "Si(NH2)4 stands for an amino group. The surface is silicon nitride.", "what": "Exchange. It breaks Hf–C and H–N, and makes Hf–N and H–C.", "abbreviations": {"CpH": "cyclopentadiene, C5H6", "Cp": "cyclopentadienyl, C5H5"}, "about": "In area-selective deposition, unwanted growth often starts at a few sites or flaws of the surface that should stay bare. This is one first reaction at such a site, of a precursor, a fragment of one, an inhibitor, a co-reactant or a by-product. The second reactant is a small molecule that stands for one site of a surface, and its other groups only cap the bonds that would go on into the solid. It's free in the gas, so it lacks the solid's stiffness, crowding and neighbouring sites, and a cap that bends round and binds can set a value or a trend. Each molecule is taken as a monomer, though some dimerise, as many of Al's do. The entropies and rates are those of two free molecules, so they don't give a chance of sticking to a surface. The reaction was listed by rule, so the same pair may react faster in another way, and its molecules may never have been made. A complex may be held by a cap, and needn't be the lowest. Formulas show which atoms were joined at the start, and no multiple bonds.", "method": {"program": "PySCF 2.15.1, in Gaussian basis sets with density fitting. Elements beyond Kr have scalar-relativistic core potentials, and lighter ones no relativity.", "search": "The learned potential OrbMol-v2 searched each molecule's shapes, conformers and spins. It sought the path from random guesses with the bonds half made, and by drawing the free molecules together, and followed each saddle down on both sides. Isomers of one complex are taken to interconvert freely.", "structures": "The lowest few forms of each molecule and the lowest path's saddles were relaxed in ωB97X-D3(BJ), in def2-TZVP with def2-SVP on C and H. So were that path's intermediates, and the reactants' complex and the deepest one where the potential binds them by over 34 kJ/mol, in one whole spin. That functional also gave the harmonic vibrations (by finite differences), the dipoles, the Mayer bond orders and the Hirshfeld charges, whose free atoms are spherical, spin-restricted Hartree–Fock ones.", "energies": "Single points on those structures in def2-TZVPD, with no counterpoise correction. ωB97M-V is the main method, and each molecule has the spin that is lowest in it. Open shells are unrestricted, and so is a singlet saddle, pair's complex or molecule with a partly filled d shell, where ωB97X-D3(BJ) finds that lower. Those states were tested for stability only in that functional, from which the others start. The d⁰ molecules of Cr, Ru and Os were tested too, unless a doubt says otherwise, but are taken as open shells only where all four functionals prefer that by 8 kJ/mol or more, since exact exchange favours it. Other singlet molecules are restricted and untested. r²SCAN has no exact exchange, and usually puts barriers too low. Spin–orbit coupling is left out, but for the levels of free O, OH and halogen atoms, which are from separate first-order PBE0 runs in our DFT code.", "thermal_terms": "Ideal gases at 1 bar, of rigid rotors with unscaled harmonic vibrations, each in one conformer. The entropy of modes under about 100 cm⁻¹ is damped by Grimme's formula. All the methods share these terms.", "rates": "Transition-state theory from the free reactants over each saddle, with Eckart's tunnelling. That is in series with their meeting, as hard spheres 5 Å across, and with the products' parting, by detailed balance with such a meeting (or for a single product, with its falling apart at kT/h). They're forward rates, in the limit of high pressure, with any complex in a steady state. An error of 10 kJ/mol changes one eightfold at 300 °C. The shared entropies' error can be tenfold too, and isn't in the spread."}, "known_errors": ["Against measurements on small molecules, ωB97M-V missed three of our five marks. Its reaction enthalpies are off by 7 kJ/mol on average (8%) in 27 cases with no transition metal, which passed, and by 20 (24%) in 14 with one, which missed. Its 16 rates of abstraction are off threefold on average, which passed. Its 12 other rates are off twentyfold, and their changes between like cases by 106%, which missed. The worst are its only two of transition metals: Ti(NMe2)4 with NH3 is ten million times too slow, for no known reason, and Fe(CO)4 with H2, which changes spin, 20,000 times too fast. Its 20 activation energies are off by 7 kJ/mol (42%), which missed. In that order CCSD(T), which lacks that Ti case, is off by 6%, 16%, elevenfold, eightfold and 21%. Four more cases have no calculated rate. Nearly all the rates are of silanes and germanes, and none is of Mo, W, Ru, Rh or Ir, nor of an exchange between centres, a silylation, an addition to an oxo or a transfer of O.", "In 47 random cases with a rate, most of them small, a separate search from other random starts gave one over ten times higher in 1 (2%), by 300,000 times, and over ten times lower in 2.", "DFT refines only the potential's lowest saddle for a stage, unless that fails. ", "No site's model was checked against a measurement on a surface. So a small difference between two sites may be chance."], "molecules": {"Hf(CH3O)3Cp": {"spin": "singlet", "reacting_bonds": ["Hf–C 2.51 Å, order 0.32; summed over that group's 5 donor atoms, 1.56"], "charges_e": ["Hf +0.73"], "dipole_D": 1.52, "symmetry_number": 1}, "Si(NH2)4": {"spin": "singlet", "reacting_bonds": ["H–N 1.01 Å, order 0.95"], "dipole_D": 0.01, "symmetry_number": 4}, "Hf(NHSi(NH2)3)(CH3O)3": {"spin": "singlet", "reacting_bonds": ["Hf–N 2.11 Å, order 0.86"], "charges_e": ["Hf +0.78"], "dipole_D": 1.44, "symmetry_number": 1}, "CpH": {"spin": "singlet", "reacting_bonds": ["H–C 1.11 Å, order 0.92"], "dipole_D": 0.49, "symmetry_number": 2}}, "reaction_enthalpy_at_298_K_kJ_mol": {"ωB97M-V": 28.7, "PW6B95-D3(BJ)": 36.8, "PBE0-D3(BJ)": 31.0, "r²SCAN-D4": 30.6, "range": "8.1 kJ/mol, 25% of their mean size", "signs": "agree"}, "of_which_zero_point_kJ_mol": -3.6, "reaction_entropy_at_298_K_J_mol_K": 12.4, "ωB97M-V_reaction_free_energy_at_1_bar_kJ_mol": {"100 °C": 24.6, "200 °C": 24.2, "300 °C": 24.0, "400 °C": 23.9}, "paths": [{"whole_spin": "singlet", "tries": 200, "path": "The lowest found. A lower one may exist.", "stages": [{"saddle_between": "the reactants' complex and the products' complex, by descents on the potential, whose saddle is like this one", "imaginary_mode_cm-1": "1155i", "enthalpy_over_the_free_reactants_at_298_K_kJ_mol": {"ωB97M-V": 54.3, "PW6B95-D3(BJ)": 55.2, "PBE0-D3(BJ)": 43.1, "r²SCAN-D4": 36.6, "range": "18.6 kJ/mol, 39% of their mean size", "signs": "agree"}, "of_which_zero_point_kJ_mol": -8.8, "entropy_at_298_K_J_mol_K": -191.7, "parting": ["Hf–C 2.83 Å, order 0.21; summed over that group's 5 donor atoms, 0.41", "H–N 1.44 Å, order 0.30"], "forming": ["Hf–N 2.23 Å, order 0.62", "H–C 1.32 Å, order 0.58"], "other_bonds_between_the_two": ["Hf–N 2.42 Å, order 0.37"], "charge_on_the_first_reactants_atoms_e": -0.13, "structure_Å": "Hf 0.00 0.00 0.00; C 3.16 -0.72 0.56; H 3.17 -0.81 1.67; H 3.92 0.03 0.28; H 3.48 -1.70 0.14; O 1.91 -0.36 0.10; C 0.68 -0.31 -3.03; H 0.35 -1.12 -3.70; H 1.70 -0.55 -2.68; H 0.73 0.62 -3.62; O -0.21 -0.17 -1.95; C -1.78 -2.31 1.51; H -1.46 -2.32 2.58; H -1.83 -3.36 1.17; H -2.81 -1.89 1.47; O -0.90 -1.58 0.73; C 0.24 0.37 2.79; H 0.55 -0.67 2.81; C -1.13 0.85 2.91; H -2.01 0.21 2.99; C -1.11 2.23 2.93; H -1.98 2.88 3.00; C 0.26 2.67 2.71; H 0.63 3.67 2.98; C 1.08 1.47 2.76; H 2.16 1.45 2.66; N -2.10 4.01 -0.08; H -1.81 4.37 0.82; H -2.98 4.37 -0.38; Si -1.44 2.56 -0.69; N -1.64 2.60 -2.39; H -1.35 1.78 -2.91; H -1.47 3.45 -2.89; N 0.09 2.23 0.01; H 0.91 2.68 -0.38; H 0.19 2.60 1.40; N -2.19 1.03 -0.19; H -2.79 0.58 -0.87; H -2.65 1.04 0.71"}], "lowest_complexes_found": [{"what": "the reactants' complex", "enthalpy_over_the_free_reactants_at_298_K_kJ_mol": {"ωB97M-V": -51.3, "PW6B95-D3(BJ)": -44.0, "PBE0-D3(BJ)": -44.2, "r²SCAN-D4": -46.0, "range": "7.3 kJ/mol, 16% of their mean size", "signs": "agree"}, "entropy_at_298_K_J_mol_K": -189.5, "parting": ["Hf–C 2.52 Å, order 0.33; summed over that group's 5 donor atoms, 1.56", "H–N 1.01 Å, order 0.91"], "forming": ["Hf–N 2.43 Å, order 0.39", "H–C 2.74 Å, order 0.00"], "charge_on_the_first_reactants_atoms_e": -0.15}]}], "rates": {"°C": [100, 200, 300, 400], "log10_rate_constant_cm3_per_molecule_and_s": {"ωB97M-V": [-23.7, -22.1, -21.0, -20.2], "PW6B95-D3(BJ)": [-23.8, -22.2, -21.1, -20.2], "PBE0-D3(BJ)": [-22.2, -20.9, -20.0, -19.3], "r²SCAN-D4": [-21.3, -20.2, -19.4, -18.8], "range": [2.5, 2.0, 1.7, 1.4]}, "ωB97M-V_log10_chance_per_collision": [-14.1, -12.5, -11.5, -10.7], "ωB97M-V_limited_at_300_°C_by": "a saddle", "ωB97M-V_tunnelling_factor_at_the_highest_saddle": [2.5, 1.7, 1.5, 1.3]}, "doubts": ["Some of these results are doubtful; see the notes after them."], "notes_on_the_results": {"doubts": ["In the product the new group has bent back and binds the metal again (Hf–N 2.40 Å, order 0.34), which lowers its enthalpy and entropy. A surface may not allow that, unless it's by a neighbouring group of the site itself.", "The highest saddle is also held by another of the model's groups (Hf–N 2.42 Å, order 0.37). Unless that is a neighbouring group of the site itself, a surface may not offer it, so the saddle may lie too low."]}, "run_times": ["search over shapes, conformers and spins, with the learned potential OrbMol-v2, 2 runs (26 to 28 atoms): 138 to 195 s each on 16 vCPUs (AMD EPYC).", "ωB97X-D3(BJ) relaxations and vibrations, and single points in four functionals, in PySCF, 2 runs (26 to 28 atoms): 2,390 to 4,172 s each on 16 vCPUs (AMD EPYC).", "search over shapes, conformers and spins, with the learned potential OrbMol-v2, 2 runs (11 to 13 atoms): 20 to 44 s each on 4 vCPUs (AMD EPYC).", "ωB97X-D3(BJ) relaxations and vibrations, and single points in four functionals, in PySCF (13 atoms): 249 s on 8 vCPUs (AMD EPYC).", "ωB97X-D3(BJ) relaxations and vibrations, and single points in four functionals, in PySCF (11 atoms): 154 s on 4 vCPUs (AMD EPYC).", "search for a reaction's path, with the learned potential OrbMol-v2, 2 runs (39 atoms): 3,103 to 3,198 s each on 16 vCPUs (AMD EPYC).", "ωB97X-D3(BJ) saddle search and vibrations, and single points in four functionals, in PySCF (39 atoms): 8,796 s on 32 vCPUs (Intel Xeon).", "ωB97X-D3(BJ) relaxation of a complex, its vibrations, and single points in four functionals, in PySCF (39 atoms): 8,139 s on 32 vCPUs (AMD EPYC)."]}